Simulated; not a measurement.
{"title": "Native point defects in LuSi", "crystal": {"formula": "LuSi", "structure": "CrB type", "space group": "Cmcm (63)", "r²SCAN conventional cell's edges in Å, and its angles": [4.135, 10.232, 3.748, 90.0, 90.0, 90.0]}, "method": "Plane-wave PAW DFT in our DFT code, in a periodic cell of 96 sites, at the perfect crystal's lattice at 0 K, with no spin–orbit coupling or zero-point energy. The learned potential PET-MAD proposed the starting structures, and gives none of the values. Structures and vibrations are r²SCAN's, without spin, with 0.25 eV of Gaussian smearing and k-points about 0.24 Å⁻¹ apart. Energies are single points on an interpolated mesh that is three times as fine, extrapolated from 0.15 eV of smearing to none, each with a search for lower electronic and magnetic states at 0.41 Å⁻¹. PBEsol and RPBE take those structures, scaled to their own volumes of the crystal. The smooth cutoff's middle is 360 eV in r²SCAN and 360 eV in the others. Each energy is corrected to zero pressure, by r²SCAN's stress and bulk modulus. The vibrations of 2 higher forms were run separately, in 9 minutes on an H100, and aren't among its listed runs.", "lab_check": "This method missed its lab check. The main method differed from the measured values of 12 energies of vacancies' formation and migration by 12% on average; 5 elements' activation energies of self-diffusion by 3% on average; 5 elements' diffusion coefficients at high temperatures by a factor of 6.9 on average (all too low); 7 tracers' activation energies in compounds by 27% on average (5 too high); and 4 tracers' diffusion coefficients in compounds by a factor of 110 on average (all too low). Those are in Al, Co, Cu, Mo, MoSi2, Ni2Si, Ni3Al, NiAl, TiAl and W, and we found no firm value for Ru, Rh or Ir. Only the compounds' tracers were outside our limits. Compounds were taken as exactly stoichiometric, though a slight excess of one element can move their energies by more than these misses.", "our_tests": "In r²SCAN, in five or six crystals of high symmetry, cells of over twice the size moved 24 single defects' formation energies by 2% on average (0.13 eV at most), and 10 vacancies' barriers by 2% (0.08 eV). One of those cells' 9 searches for an interstitial missed its lowest form, by 0.2 eV. Denser k-points moved such energies by under 1% on average, and prefactors by up to threefold. A second search, on another potential, repeated 20 of 20 defects' barriers, and VASP's single points differed on 13 by under 1% on average (0.04 eV at most). A search can still miss a lower form or route. ", "about": "Defects are dilute and in equilibrium, which a real film may be far from at 400 °C or less. All methods take their entropies from r²SCAN's classical harmonic vibrations, with any under 1.0 THz raised to that, and with an even thermal expansion to first order. Electrons' and spins' entropies are left out. A compound's formation energies are effective ones: the slope of the Arrhenius plot of a defect's number at 300 °C, at a fixed composition, which is about zero for the defect that holds an excess. An excess of either element is held in solution, though a real crystal may shed it as another phase. Lengths are in Å, volumes in Å³, charges in e and moments in μB. Bader charges are rough, and are left out where the program found their basins unstable.", "search": "Each unlike site's vacancy or antisite was shaken, and an extra atom was tried in the holes and as dumbbells. DFT relaxed the lowest few of each. A compound's vacancy may fall lower by taking in an atom of the other element, which isn't sought here.", "supercell": [[-8.2702, 10.2317, 0.0], [8.2702, 10.2317, 0.0], [8.2702, 0.0, -11.2452]], "perfect crystal, in r²SCAN": {"Si": {"mean Bader charge": -1.46, "mean Bader volume": 24.0}, "Lu": {"mean Bader charge": 1.46, "mean Bader volume": 15.6}}, "sets of far-apart defects that keep the composition, eV": {"the vacancies of one formula unit": {"r²SCAN": 4.22, "PBEsol": 4.52, "RPBE": 3.7}, "one antisite of each kind": {"r²SCAN": 7.46, "PBEsol": 7.1, "RPBE": 6.77}, "Lu's vacancy and interstitial": {"r²SCAN": 8.88, "PBEsol": 8.69, "RPBE": 8.56}, "Si's vacancy and interstitial": {"r²SCAN": 5.62, "PBEsol": 5.38, "RPBE": 5.02}}, "defects": [{"defect": "Lu vacancy", "stoichiometric": {"effective formation energy, eV": {"r²SCAN": 2.11, "PBEsol": 2.25, "RPBE": 1.85}, "log10 of its share of the sites at 400 °C": {"r²SCAN": -15.1, "PBEsol": -16.3, "RPBE": -13.2}}, "0.2 at.% more Lu": {"effective formation energy, eV": {"r²SCAN": 4.22, "PBEsol": 4.52, "RPBE": 3.7}, "log10 of its share of the sites at 400 °C": {"r²SCAN": -27.8, "PBEsol": -30.1, "RPBE": -24.0}}, "0.2 at.% more Si": {"effective formation energy, eV": {"r²SCAN": 0.66, "PBEsol": 0.98, "RPBE": 0.62}, "log10 of its share of the sites at 400 °C": {"r²SCAN": -6.6, "PBEsol": -9.0, "RPBE": -6.3}}, "r²SCAN relaxation volume": -1.7, "in r²SCAN": {"parts": [{"part": "Lu vacancy", "neighbours": {"Si": "4 at 2.83, 1 at 2.93, 2 at 3.05", "Lu": "2 at 3.38"}, "neighbours in the perfect cell": {"Si": "4 at 2.86, 1 at 2.87, 2 at 3.05", "Lu": "2 at 3.43"}, "neighbours' mean Bader charges": {"Si": -1.26, "Lu": 1.49}}]}, "structure": {"elements, in order": "Si48Lu47", "positions": [[-2.0678, 9.4793, -0.9368], [-2.0676, 11.0418, -2.8124], [6.2027, 9.416, -8.4476], [6.2028, 11.0422, -10.3069], [8.2714, 14.5432, -8.4311], [8.2654, 16.1551, -10.3035], [8.281, 4.3145, -8.4396], [8.2351, 5.8911, -10.3324], [2.0589, 9.424, -4.6781], [2.0675, 11.0326, -6.5597], [2.0593, 9.4165, -0.937], [2.0613, 11.0278, -2.806], [10.3293, 9.424, -8.441], [10.3312, 11.0277, -10.3134], [4.1244, 14.5458, -4.6802], [4.1306, 16.1538, -6.5577], [4.1213, 14.5505, -0.9372], [4.17, 16.1222, -2.7876], [4.1242, 4.3143, -8.4397], [4.1705, 5.891, -10.3325], [2.0761, 9.4241, -8.4412], [2.0738, 11.028, -10.3135], [4.1341, 4.3115, -4.6884], [4.1304, 5.9222, -6.5618], [4.1472, 4.3142, -0.937], [4.1398, 5.9233, -2.8159], [4.1342, 14.543, -8.4312], [4.1401, 16.1552, -10.3032], [6.2027, 9.436, -4.6824], [6.2028, 11.0466, -6.5516], [6.2026, 9.4366, -0.9371], [6.2027, 11.0463, -2.8089], [6.2028, 19.6677, -8.4368], [14.4729, 11.046, -10.3104], [0.0109, 4.3146, -4.6797], [8.275, 16.1537, -6.5576], [0.0138, 4.3184, -0.9369], [-0.0354, 5.8915, -2.7862], [0.0011, 14.543, -4.6886], [8.2748, 5.9221, -6.562], [-0.0121, 14.5463, -0.9374], [-0.005, 16.1552, -2.8164], [10.3465, 9.424, -4.678], [10.3377, 11.0327, -6.5595], [-6.1943, 9.4165, -0.9371], [2.0736, 0.7961, -2.8058], [-2.0676, 9.4158, -4.6716], [-2.0678, 11.0467, -6.5676], [-2.0676, 13.9169, -2.8222], [6.2026, 6.5446, -8.4195], [6.2028, 13.917, -10.2974], [8.2692, 11.6641, -8.433], [8.2676, 19.0302, -10.312], [0.0034, 11.6733, -8.4414], [8.256, 8.7763, -10.3197], [2.0626, 6.5497, -4.6729], [2.0675, 13.9072, -6.56], [2.0955, 6.5436, -0.9367], [2.0566, 13.9052, -2.8053], [10.3331, 6.5497, -8.4462], [10.3266, 13.9052, -10.3145], [4.1315, 11.6734, -4.6781], [4.1346, 19.0287, -6.5646], [4.1323, 11.6817, -0.9371], [-4.121, 8.7759, -2.7997], [12.4016, 11.6735, -8.4415], [4.1491, 8.7759, -10.3195], [2.0723, 6.5499, -8.4465], [10.3487, 3.6735, -10.3141], [4.136, 1.4322, -4.686], [4.1344, 8.797, -6.5546], [-4.1308, 11.673, -0.937], [4.1378, 8.7985, -2.8073], [4.1363, 11.6636, -8.433], [12.4082, 8.7987, -10.3118], [6.2026, 6.5567, -4.6893], [6.2028, 13.9077, -6.569], [-2.0676, 16.7904, -0.9372], [6.2028, 13.9592, -2.7862], [6.2028, 16.7885, -8.4302], [6.2028, 3.7275, -10.3333], [8.2736, 11.6737, -4.6777], [0.0008, 8.7969, -6.5646], [0.0027, 1.4498, -0.937], [-0.014, 8.776, -2.7997], [-0.0011, 11.6637, -4.6863], [8.2709, 8.7972, -6.5545], [-0.0042, 11.6736, -0.9373], [8.2676, 8.7986, -2.8074], [2.0723, 16.7812, -4.6733], [2.0674, 3.6758, -6.5596], [2.0396, 16.7754, -0.9374], [2.0784, 3.6735, -2.805], [6.203, 16.776, -4.7001], [6.2026, 3.6759, -6.5507]]}}, {"defect": "Si vacancy", "stoichiometric": {"effective formation energy, eV": {"r²SCAN": 2.11, "PBEsol": 2.27, "RPBE": 1.85}, "log10 of its share of the sites at 400 °C": {"r²SCAN": -15.1, "PBEsol": -16.2, "RPBE": -13.2}}, "0.2 at.% more Lu": {"effective formation energy, eV": {"r²SCAN": 0.0, "PBEsol": 0.0, "RPBE": 0.0}, "log10 of its share of the sites at 400 °C": {"r²SCAN": -2.4, "PBEsol": -2.4, "RPBE": -2.4}}, "0.2 at.% more Si": {"effective formation energy, eV": {"r²SCAN": 3.56, "PBEsol": 3.55, "RPBE": 3.08}, "log10 of its share of the sites at 400 °C": {"r²SCAN": -23.7, "PBEsol": -23.6, "RPBE": -20.1}}, "r²SCAN relaxation volume": -0.2, "in r²SCAN": {"parts": [{"part": "Si vacancy", "neighbours": {"Si": "2 at 2.47", "Lu": "4 at 2.84, 1 at 2.92, 2 at 3.01"}, "neighbours in the perfect cell": {"Si": "2 at 2.47", "Lu": "4 at 2.86, 1 at 2.87, 2 at 3.05"}, "neighbours' mean Bader charges": {"Si": -1.77, "Lu": 1.39}}]}, "structure": {"elements, in order": "Si47Lu48", "positions": [[-2.0667, 11.005, -2.8348], [6.2026, 9.4426, -8.3989], [6.2032, 11.0056, -10.2846], [8.2683, 14.5513, -8.4287], [8.2703, 16.1532, -10.3095], [8.2754, 4.3095, -8.4384], [8.2718, 5.9124, -10.3086], [2.054, 9.4286, -4.6803], [2.0675, 11.0415, -6.5601], [2.0043, 9.4285, -0.937], [2.0486, 11.0382, -2.8085], [10.3246, 9.4282, -8.4388], [10.3193, 11.0385, -10.3103], [4.1299, 14.5407, -4.6813], [4.1343, 16.1546, -6.558], [4.1319, 14.5335, -0.9373], [4.1336, 16.1439, -2.8112], [4.1299, 4.3093, -8.4382], [4.1335, 5.912, -10.3084], [2.081, 9.4285, -8.4399], [2.0862, 11.0387, -10.3108], [4.1367, 4.3195, -4.6913], [4.1342, 5.9232, -6.5615], [4.1358, 4.3078, -0.9371], [4.1345, 5.9211, -2.8103], [4.1368, 14.5516, -8.4285], [4.1347, 16.1532, -10.3094], [6.2025, 9.4304, -4.6656], [6.2028, 11.0432, -6.5106], [6.2021, 9.4323, -0.9371], [6.2022, 11.031, -2.7989], [6.2026, 19.6623, -8.4537], [14.4725, 11.0312, -10.3205], [0.0053, 4.3096, -4.6814], [8.2708, 16.1548, -6.5583], [0.0037, 4.3019, -0.9372], [0.0015, 5.9121, -2.811], [-0.0018, 14.5509, -4.6911], [8.2711, 5.9229, -6.5611], [-0.0012, 14.5397, -0.937], [0.0003, 16.1526, -2.8102], [10.3516, 9.4285, -4.6795], [10.338, 11.0416, -6.5593], [-6.1396, 9.4287, -0.9369], [2.0867, 0.8063, -2.8084], [-2.0675, 9.4427, -4.7199], [-2.0674, 11.0428, -6.6087], [-2.0679, 6.5103, -0.9372], [-2.0677, 13.8994, -2.8106], [6.2028, 6.5601, -8.4498], [6.2024, 13.8994, -10.309], [8.248, 11.6727, -8.4245], [8.2849, 19.0289, -10.3211], [0.0083, 11.6678, -8.4521], [8.2243, 8.7929, -10.2829], [2.0657, 6.5571, -4.6785], [2.0676, 13.9128, -6.5601], [2.0583, 6.5569, -0.9372], [2.0576, 13.908, -2.8125], [10.3361, 6.5571, -8.441], [10.3279, 13.9081, -10.3068], [4.1265, 11.6676, -4.668], [4.1321, 19.0285, -6.569], [4.1229, 11.6658, -0.9372], [-4.0881, 8.7928, -2.8352], [12.3968, 11.6676, -8.4513], [4.1819, 8.7927, -10.2841], [2.0692, 6.557, -8.4415], [10.3477, 3.6767, -10.3068], [4.1579, 1.4413, -4.6944], [4.1318, 8.7971, -6.5499], [-4.089, 11.6603, -0.9368], [4.1197, 8.797, -2.7988], [4.1577, 11.673, -8.4249], [12.39, 8.7974, -10.3204], [6.2025, 6.5556, -4.6801], [6.2025, 13.9224, -6.5327], [-2.0679, 16.7862, -0.9374], [6.2027, 13.9097, -2.8092], [6.2024, 16.7876, -8.4395], [6.2026, 3.6783, -10.3104], [8.2786, 11.6679, -4.6673], [0.0032, 8.7968, -6.5697], [0.0113, 1.4345, -0.9374], [-0.0461, 8.7924, -2.8369], [-0.0222, 11.6727, -4.6948], [8.2736, 8.7968, -6.5491], [-0.0448, 11.6613, -0.9365], [8.2848, 8.7968, -2.7984], [2.0693, 16.7885, -4.6781], [2.0674, 3.6813, -6.5598], [2.0765, 16.7885, -0.9372], [2.0775, 3.6765, -2.8128], [6.2027, 16.7913, -4.6695], [6.2026, 3.6908, -6.5871]]}}, {"defect": "Lu on Si's site", "stoichiometric": {"effective formation energy, eV": {"r²SCAN": 4.56, "PBEsol": 4.56, "RPBE": 4.31}, "log10 of its share of the sites at 400 °C": {"r²SCAN": -32.4, "PBEsol": -32.2, "RPBE": -30.6}}, "0.2 at.% more Lu": {"effective formation energy, eV": {"r²SCAN": 0.34, "PBEsol": 0.01, "RPBE": 0.6}, "log10 of its share of the sites at 400 °C": {"r²SCAN": -7.0, "PBEsol": -4.5, "RPBE": -9.0}}, "0.2 at.% more Si": {"effective formation energy, eV": {"r²SCAN": 7.46, "PBEsol": 7.1, "RPBE": 6.77}, "log10 of its share of the sites at 400 °C": {"r²SCAN": -49.5, "PBEsol": -46.8, "RPBE": -44.4}}, "r²SCAN relaxation volume": 17.9, "in r²SCAN": {"parts": [{"part": "Lu on Si's site", "neighbours": {"Si": "2 at 2.69", "Lu": "1 at 2.94, 4 at 2.99, 2 at 3.20"}, "Bader charge": 0.07, "Bader volume": 23.6}]}, "structure": {"elements, in order": "Si47Lu49", "positions": [[-2.0674, 11.1009, -2.8759], [6.2025, 9.459, -8.4564], [6.2027, 11.1, -10.2439], [8.2621, 14.5635, -8.4138], [8.2635, 16.1531, -10.3065], [8.2849, 4.303, -8.4398], [8.2954, 5.8768, -10.3009], [2.1026, 9.4371, -4.7193], [2.0677, 11.0662, -6.5597], [2.0488, 9.4287, -0.9372], [2.0747, 11.0298, -2.8253], [10.3724, 9.437, -8.4001], [10.3444, 11.0296, -10.2942], [4.1207, 14.5348, -4.6795], [4.143, 16.164, -6.5396], [4.0998, 14.5063, -0.9369], [4.1103, 16.1082, -2.8179], [4.1204, 4.303, -8.4398], [4.11, 5.8767, -10.301], [2.0328, 9.437, -8.3999], [2.0609, 11.0296, -10.2942], [4.143, 4.3321, -4.7057], [4.1426, 5.9324, -6.5797], [4.1489, 4.3055, -0.9373], [4.1417, 5.9214, -2.8128], [4.1432, 14.5636, -8.4137], [4.1418, 16.1529, -10.3065], [6.2027, 9.4304, -4.6795], [6.2026, 11.0517, -6.5186], [6.2027, 9.431, -0.9369], [6.2027, 11.0226, -2.7967], [6.2027, 19.6624, -8.4395], [14.4729, 11.0224, -10.3225], [0.0144, 4.3031, -4.6794], [8.2623, 16.164, -6.5396], [0.0353, 4.2746, -0.9369], [0.0249, 5.8765, -2.818], [-0.0079, 14.5636, -4.7057], [8.2627, 5.9324, -6.5797], [-0.0138, 14.5373, -0.9373], [-0.0066, 16.1531, -2.8129], [10.3026, 9.4371, -4.7193], [10.3377, 11.0661, -6.5598], [-6.1838, 9.4287, -0.9372], [2.0602, 0.7982, -2.8254], [-2.0676, 9.4599, -4.663], [-2.0676, 11.0517, -6.6005], [-2.0674, 6.2989, -0.9367], [-2.0676, 13.9353, -2.8292], [6.2027, 6.5757, -8.5107], [6.2026, 13.9348, -10.2907], [8.2694, 11.6915, -8.3978], [8.2744, 19.0253, -10.309], [-0.0046, 11.6682, -8.4382], [8.3793, 8.7611, -10.1839], [2.0793, 6.5545, -4.6836], [2.0676, 13.9225, -6.5596], [2.0681, 6.5472, -0.937], [2.0398, 13.8938, -2.8177], [10.35, 6.5545, -8.4357], [10.3097, 13.8934, -10.3016], [4.1399, 11.6684, -4.6814], [4.15, 19.0374, -6.5416], [4.1257, 11.6572, -0.937], [-4.2449, 8.761, -2.9362], [12.4099, 11.6682, -8.4382], [4.0256, 8.761, -10.1836], [2.0553, 6.5544, -8.4357], [10.3659, 3.6617, -10.3015], [4.1353, 1.4601, -4.7212], [4.1502, 8.8055, -6.5776], [-4.1531, 11.6672, -0.9378], [4.1312, 8.7937, -2.8103], [4.1359, 11.6915, -8.3979], [12.4012, 8.7937, -10.3089], [6.2026, 6.5653, -4.6901], [6.2027, 13.9338, -6.5155], [-2.0676, 16.7888, -0.9371], [6.2026, 13.8869, -2.8195], [6.2026, 16.7971, -8.429], [6.2026, 3.6551, -10.2995], [8.2654, 11.6685, -4.6814], [-0.015, 8.8057, -6.5416], [0.0095, 1.4255, -0.937], [0.1095, 8.7612, -2.9361], [-0.0002, 11.6918, -4.7213], [8.2551, 8.8054, -6.5777], [0.0178, 11.6672, -0.9377], [8.2742, 8.7936, -2.8103], [2.0557, 16.7861, -4.6837], [2.0674, 3.6908, -6.5596], [2.0669, 16.7789, -0.937], [2.0952, 3.6621, -2.8177], [6.2027, 16.8074, -4.6083], [6.2026, 3.7019, -6.6034], [-2.0681, 9.2351, -0.9379]]}}, {"defect": "Si on Lu's site", "stoichiometric": {"effective formation energy, eV": {"r²SCAN": 2.9, "PBEsol": 2.55, "RPBE": 2.46}, "log10 of its share of the sites at 400 °C": {"r²SCAN": -19.8, "PBEsol": -17.3, "RPBE": -16.5}}, "0.2 at.% more Lu": {"effective formation energy, eV": {"r²SCAN": 7.12, "PBEsol": 7.09, "RPBE": 6.17}, "log10 of its share of the sites at 400 °C": {"r²SCAN": -45.2, "PBEsol": -45.0, "RPBE": -38.1}}, "0.2 at.% more Si": {"effective formation energy, eV": {"r²SCAN": 0.0, "PBEsol": 0.0, "RPBE": 0.0}, "log10 of its share of the sites at 400 °C": {"r²SCAN": -2.7, "PBEsol": -2.7, "RPBE": -2.7}}, "r²SCAN relaxation volume": -0.1, "in r²SCAN": {"parts": [{"part": "Si on Lu's site", "neighbours": {"Si": "1 at 2.32, 4 at 3.13", "Lu": "4 at 3.05"}, "Bader charge": -0.53, "Bader volume": 23.4}], "other atoms far off any site, with that distance": [["Si", 0.82]]}, "structure": {"elements, in order": "Si49Lu47", "positions": [[-2.0679, 9.6893, -0.937], [-2.0678, 11.1125, -2.8586], [6.2023, 9.4483, -8.4281], [6.2026, 11.1128, -10.2613], [8.2703, 14.5411, -8.4265], [8.2727, 16.1601, -10.3032], [8.2863, 4.305, -8.4374], [8.2288, 5.8637, -10.3295], [2.0476, 9.4143, -4.6702], [2.0675, 11.0136, -6.5595], [2.0435, 9.4201, -0.9373], [2.0519, 11.0284, -2.8079], [10.3176, 9.4144, -8.4494], [10.3219, 11.0285, -10.3117], [4.1199, 14.5364, -4.6822], [4.132, 16.1519, -6.5527], [4.1248, 14.5275, -0.9371], [4.1771, 16.0946, -2.79], [4.1197, 4.3052, -8.4381], [4.178, 5.864, -10.3307], [2.0874, 9.4144, -8.4492], [2.0828, 11.0285, -10.3116], [4.1357, 4.3094, -4.6933], [4.1323, 5.9198, -6.5667], [4.1468, 4.3337, -0.937], [4.1325, 5.9283, -2.8162], [4.1354, 14.5411, -8.426], [4.1327, 16.1602, -10.303], [6.2025, 9.4297, -4.6778], [6.2026, 11.0421, -6.5454], [6.2024, 9.4393, -0.937], [6.2025, 11.0431, -2.8076], [6.2025, 19.6614, -8.4418], [14.4728, 11.0435, -10.3116], [0.0159, 4.3044, -4.6828], [8.2739, 16.1516, -6.5532], [0.0107, 4.2962, -0.9372], [-0.0407, 5.8625, -2.7908], [-0.0005, 14.5409, -4.6929], [8.2732, 5.9198, -6.5661], [-0.0117, 14.5655, -0.9372], [0.0026, 16.16, -2.8163], [10.3574, 9.4147, -4.6703], [10.3374, 11.0137, -6.5599], [-6.18, 9.4206, -0.9372], [2.0826, 0.797, -2.8079], [-2.068, 9.4481, -4.6911], [-2.0677, 11.0427, -6.5742], [-2.0712, 7.3727, -0.9363], [-2.0676, 13.9446, -2.823], [6.203, 6.552, -8.4592], [6.2027, 13.9447, -10.2962], [8.2755, 11.6709, -8.4164], [8.2741, 19.0293, -10.3147], [0.011, 11.6652, -8.4415], [8.2063, 8.7704, -10.3548], [2.0463, 6.547, -4.6557], [2.0676, 13.8983, -6.5592], [2.0777, 6.5507, -0.9371], [2.047, 13.9019, -2.8067], [10.3161, 6.5471, -8.4635], [10.317, 13.9017, -10.3131], [4.1241, 11.665, -4.6779], [4.1318, 19.0205, -6.5737], [4.1228, 11.6721, -0.937], [-4.0719, 8.7696, -2.7645], [12.3941, 11.6654, -8.442], [4.1982, 8.7707, -10.3549], [2.0899, 6.5471, -8.4645], [10.3588, 3.67, -10.3124], [4.1294, 1.4393, -4.7033], [4.1322, 8.7884, -6.5459], [-4.1391, 11.7069, -0.9373], [4.1308, 8.7976, -2.8045], [4.1295, 11.6709, -8.416], [12.4009, 8.7978, -10.3148], [6.2026, 6.5555, -4.689], [6.2029, 13.9105, -6.5522], [-2.0675, 16.798, -0.9374], [6.2031, 13.935, -2.7943], [6.2028, 16.7872, -8.4296], [6.2031, 3.7036, -10.325], [8.281, 11.6651, -4.6781], [0.0029, 8.7886, -6.5736], [0.0117, 1.4408, -0.937], [-0.0642, 8.769, -2.7646], [0.0053, 11.6707, -4.7029], [8.2729, 8.7884, -6.5461], [0.0033, 11.7067, -0.9376], [8.2741, 8.7976, -2.8047], [2.0894, 16.779, -4.6552], [2.068, 3.6666, -6.5601], [2.0579, 16.7822, -0.9372], [2.0885, 3.6702, -2.807], [6.2031, 16.7836, -4.66], [6.2028, 3.6788, -6.5679]]}}, {"defect": "Lu interstitial", "stoichiometric": {"effective formation energy, eV": {"r²SCAN": 6.78, "PBEsol": 6.44, "RPBE": 6.71}, "log10 of its share of the sites at 400 °C": {"r²SCAN": -48.8, "PBEsol": -46.1, "RPBE": -48.3}}, "0.2 at.% more Lu": {"effective formation energy, eV": {"r²SCAN": 4.67, "PBEsol": 4.16, "RPBE": 4.86}, "log10 of its share of the sites at 400 °C": {"r²SCAN": -36.1, "PBEsol": -32.3, "RPBE": -37.5}}, "0.2 at.% more Si": {"effective formation energy, eV": {"r²SCAN": 8.23, "PBEsol": 7.71, "RPBE": 7.94}, "log10 of its share of the sites at 400 °C": {"r²SCAN": -57.3, "PBEsol": -53.4, "RPBE": -55.2}}, "r²SCAN relaxation volume": 24.9, "in r²SCAN": {"parts": [{"part": "Lu interstitial", "neighbours": {"Lu": "2 at 2.57, 2 at 2.68", "Si": "4 at 2.67"}, "Bader charge": 0.57, "Bader volume": 15.9}]}}, {"defect": "Lu on Si's site and Si interstitial, which the Lu interstitial can turn into", "stoichiometric": {"effective formation energy, eV": {"r²SCAN": 6.66, "PBEsol": 6.39, "RPBE": 6.15}, "log10 of its share of the sites at 400 °C": {"r²SCAN": -46.4, "PBEsol": -44.2, "RPBE": -42.6}}, "0.2 at.% more Lu": {"effective formation energy, eV": {"r²SCAN": 4.56, "PBEsol": 4.11, "RPBE": 4.3}, "log10 of its share of the sites at 400 °C": {"r²SCAN": -33.7, "PBEsol": -30.4, "RPBE": -31.8}}, "0.2 at.% more Si": {"effective formation energy, eV": {"r²SCAN": 8.11, "PBEsol": 7.66, "RPBE": 7.39}, "log10 of its share of the sites at 400 °C": {"r²SCAN": -54.9, "PBEsol": -51.5, "RPBE": -49.5}}, "r²SCAN relaxation volume": 36.0, "in r²SCAN": {"parts": [{"part": "Lu on Si's site", "neighbours": {"Si": "2 at 2.69, 1 at 2.72", "Lu": "2 at 2.98, 1 at 3.00, 2 at 3.14, 1 at 3.17, 1 at 3.25"}, "Bader charge": 0.65, "Bader volume": 19.4}, {"part": "Si interstitial", "neighbours": {"Si": "2 at 2.45, 1 at 2.88", "Lu": "4 at 2.56, 1 at 2.72"}, "Bader charge": -1.34, "Bader volume": 19.5}], "the parts' distances from each other, from an antisite's lattice site": [2.78]}, "structure": {"elements, in order": "Si48Lu49", "positions": [[-2.079, 11.0834, -2.8794], [6.1706, 9.466, -8.4326], [6.1912, 11.0837, -10.2399], [8.2613, 14.5671, -8.4137], [8.2678, 16.1521, -10.3045], [8.2751, 4.2796, -8.4252], [8.3017, 5.9015, -10.3177], [2.1409, 9.4498, -4.7461], [2.0731, 11.0788, -6.5639], [2.099, 9.3842, -0.9369], [2.0828, 11.018, -2.8172], [10.4113, 9.45, -8.3731], [10.3532, 11.0181, -10.302], [4.1064, 14.517, -4.699], [4.1424, 16.1527, -6.5439], [4.0453, 14.4714, -0.9372], [4.0603, 16.0838, -2.8631], [4.1065, 4.2854, -8.4206], [4.0602, 5.8523, -10.2562], [2.0242, 9.446, -8.3862], [2.0569, 11.0377, -10.2909], [4.1483, 4.3213, -4.709], [4.1424, 5.921, -6.5757], [4.1825, 4.2946, -0.9373], [4.1932, 5.9127, -2.8504], [4.1482, 14.553, -8.4107], [4.1932, 16.1444, -10.2692], [6.2078, 9.4316, -4.6806], [6.1993, 11.0571, -6.5122], [6.2161, 9.4309, -0.9371], [6.2065, 11.0229, -2.7977], [6.2079, 19.6633, -8.4387], [14.4766, 11.0228, -10.3216], [0.0048, 4.2797, -4.6944], [8.263, 16.1566, -6.5304], [0.0206, 4.2786, -0.9373], [0.0314, 5.9013, -2.8021], [-0.0088, 14.5671, -4.7059], [8.2631, 5.925, -6.5891], [-0.0123, 14.5377, -0.9372], [-0.0024, 16.152, -2.8151], [10.2946, 9.4459, -4.7331], [10.3434, 11.0789, -6.5554], [-6.177, 9.4364, -0.9371], [2.0571, 0.806, -2.8286], [-2.0994, 9.4658, -4.6867], [-2.0709, 11.0571, -6.607], [-0.0679, 7.493, -0.937], [-2.2941, 6.234, -0.9369], [-2.0547, 13.9277, -2.8366], [6.1921, 6.567, -8.5022], [6.2155, 13.9278, -10.2831], [8.2679, 11.6962, -8.3865], [8.2816, 19.0285, -10.3084], [-0.0078, 11.6678, -8.4383], [8.3775, 8.885, -10.0463], [2.0867, 6.5555, -4.6904], [2.0621, 13.92, -6.5684], [2.2853, 6.4842, -0.9372], [2.0219, 13.8786, -2.8282], [10.3569, 6.5555, -8.4292], [10.2922, 13.8788, -10.2914], [4.1478, 11.6676, -4.6825], [4.1558, 19.0321, -6.5425], [4.1402, 11.6598, -0.9371], [-4.2834, 8.7513, -2.9722], [12.4181, 11.6677, -8.4367], [3.9866, 8.7515, -10.1471], [2.0425, 6.5553, -8.4139], [10.3572, 3.6831, -10.3034], [4.1286, 1.4648, -4.7225], [4.1557, 8.8005, -6.5767], [-4.1697, 11.6888, -0.937], [4.1533, 8.7954, -2.8108], [4.1285, 11.6965, -8.397], [12.4236, 8.7953, -10.3085], [6.2174, 6.5675, -4.7055], [6.2014, 13.925, -6.524], [-2.0552, 16.7842, -0.9372], [6.1941, 13.8916, -2.8272], [6.2174, 16.7992, -8.414], [6.1942, 3.6599, -10.2923], [8.2625, 11.6678, -4.6811], [-0.0174, 8.8057, -6.5454], [0.0113, 1.4292, -0.9371], [0.1073, 8.8848, -3.0724], [-0.0023, 11.6961, -4.7328], [8.2528, 8.8058, -6.574], [0.0048, 11.6511, -0.937], [8.2817, 8.7968, -2.8109], [2.0426, 16.7869, -4.7056], [2.0622, 3.6884, -6.5513], [2.0711, 16.781, -0.9372], [2.0869, 3.683, -2.8163], [6.192, 16.7986, -4.6174], [6.2015, 3.6934, -6.5957], [-2.1636, 9.2296, -0.9368]]}}, {"defect": "Si interstitial", "stoichiometric": {"effective formation energy, eV": {"r²SCAN": 3.51, "PBEsol": 3.11, "RPBE": 3.17}, "log10 of its share of the sites at 400 °C": {"r²SCAN": -24.7, "PBEsol": -21.8, "RPBE": -22.1}}, "0.2 at.% more Lu": {"effective formation energy, eV": {"r²SCAN": 5.62, "PBEsol": 5.38, "RPBE": 5.02}, "log10 of its share of the sites at 400 °C": {"r²SCAN": -37.4, "PBEsol": -35.6, "RPBE": -32.9}}, "0.2 at.% more Si": {"effective formation energy, eV": {"r²SCAN": 2.06, "PBEsol": 1.84, "RPBE": 1.94}, "log10 of its share of the sites at 400 °C": {"r²SCAN": -16.1, "PBEsol": -14.5, "RPBE": -15.2}}, "r²SCAN relaxation volume": 18.4, "in r²SCAN": {"parts": [{"part": "Si interstitial", "neighbours": {"Si": "2 at 2.37, 2 at 2.92, 1 at 3.00", "Lu": "2 at 2.51, 2 at 2.54"}, "Bader charge": -1.1, "Bader volume": 17.8}]}, "structure": {"elements, in order": "Si49Lu48", "positions": [[-2.0559, 9.4128, -0.9523], [-2.0675, 11.025, -2.8114], [6.2522, 9.4053, -8.4339], [6.2676, 11.017, -10.3578], [8.2766, 14.5522, -8.4338], [8.2745, 16.1593, -10.3095], [8.2545, 4.2835, -8.4339], [8.2585, 5.9161, -10.3035], [2.0676, 9.3799, -4.6633], [2.0678, 11.0532, -6.5413], [2.0676, 9.4343, -0.9394], [2.0676, 11.0241, -2.8281], [10.3378, 9.4325, -8.4339], [10.3378, 11.037, -10.3124], [4.1654, 14.5545, -4.666], [4.1466, 16.1474, -6.5645], [4.1318, 14.545, -0.9383], [4.1387, 16.155, -2.8074], [4.1284, 4.3205, -8.4338], [4.1307, 5.9275, -10.3095], [2.0679, 9.475, -8.4339], [2.0678, 11.0531, -10.3265], [4.1318, 4.3133, -4.6843], [4.1307, 5.9275, -6.5581], [4.1655, 4.3227, -0.9566], [4.1388, 5.9233, -2.8152], [4.1494, 14.5134, -8.4339], [4.1466, 16.1473, -10.3033], [6.2143, 9.4128, -4.6704], [6.2676, 11.017, -6.5101], [6.1912, 9.413, -0.952], [6.2027, 11.025, -2.8112], [6.1536, 19.6372, -8.4339], [14.4084, 11.0171, -10.3574], [0.0031, 4.3134, -4.6844], [8.2745, 16.1593, -6.5582], [-0.0309, 4.3226, -0.9567], [-0.0038, 5.9233, -2.8153], [-0.0309, 14.5544, -4.6658], [8.2585, 5.9161, -6.5643], [0.0031, 14.5451, -0.9382], [-0.0038, 16.155, -2.8073], [10.3378, 9.4344, -4.6831], [10.3379, 11.037, -6.5554], [-6.2027, 9.3798, -0.9593], [2.0676, 0.7924, -2.7945], [-2.079, 9.413, -4.6706], [-2.1321, 11.0171, -6.5105], [2.069, 2.2429, 2.8112], [-2.0742, 6.5521, -0.9405], [-2.0676, 13.905, -2.8112], [6.1891, 6.5677, -8.4339], [6.2202, 13.9185, -10.3074], [8.2785, 11.6657, -8.4339], [8.2629, 19.0408, -10.3107], [-0.2908, 11.6124, -8.4339], [8.2879, 8.7867, -10.3173], [2.0675, 6.5432, -4.684], [2.0669, 14.0282, -6.419], [2.0675, 6.5599, -0.946], [2.0674, 13.9095, -2.8107], [10.3377, 6.5478, -8.4339], [10.3377, 13.9162, -10.3077], [4.1488, 11.6671, -4.6869], [4.1176, 19.0183, -6.5506], [4.1162, 11.669, -0.9603], [-4.1359, 8.7888, -2.8087], [12.3971, 11.6657, -8.4339], [4.1427, 8.809, -10.311], [2.0675, 6.5729, -8.4338], [10.3372, 3.7965, -10.4487], [4.1163, 1.4374, -4.6623], [4.1427, 8.809, -6.5568], [-4.1214, 11.667, -0.9357], [4.1344, 8.7888, -2.8139], [4.4271, 11.6113, -8.4339], [12.3878, 8.7866, -10.3172], [6.1961, 6.5521, -4.682], [6.2201, 13.9185, -6.5603], [-2.0612, 16.7838, -0.9403], [6.2026, 13.905, -2.8114], [6.216, 16.7993, -8.4339], [6.1849, 3.687, -10.3074], [8.2892, 11.6691, -4.6623], [-0.0073, 8.8091, -6.5571], [-0.0135, 1.4354, -0.9356], [0.0008, 8.7887, -2.814], [-0.0135, 11.6671, -4.687], [8.2879, 8.7867, -6.5505], [0.019, 11.669, -0.9604], [8.271, 8.7888, -2.8086], [2.0675, 16.7917, -4.6765], [2.0675, 3.6846, -6.56], [2.0675, 16.7749, -0.9385], [2.0674, 3.6778, -2.8119], [6.2091, 16.7837, -4.6822], [6.1849, 3.687, -6.5603]]}}, {"defect": "Si interstitial", "stoichiometric": {"effective formation energy, eV": {"r²SCAN": 3.71, "PBEsol": 3.36, "RPBE": 3.37}, "log10 of its share of the sites at 400 °C": {"r²SCAN": -26.1, "PBEsol": -23.6, "RPBE": -23.6}}, "0.2 at.% more Lu": {"effective formation energy, eV": {"r²SCAN": 5.82, "PBEsol": 5.63, "RPBE": 5.23}, "log10 of its share of the sites at 400 °C": {"r²SCAN": -38.8, "PBEsol": -37.4, "RPBE": -34.4}}, "0.2 at.% more Si": {"effective formation energy, eV": {"r²SCAN": 2.26, "PBEsol": 2.08, "RPBE": 2.14}, "log10 of its share of the sites at 400 °C": {"r²SCAN": -17.5, "PBEsol": -16.2, "RPBE": -16.7}}, "r²SCAN relaxation volume": 19.5, "in r²SCAN": {"parts": [{"part": "Si interstitial", "neighbours": {"Si": "2 at 2.33", "Lu": "2 at 2.45, 2 at 2.74"}, "Bader charge": -1.09, "Bader volume": 18.7}]}}], "run_times": ["r²SCAN relaxation of the crystal, and its stresses in each functional, in our DFT code (4 atoms): 109 s on 16 vCPUs (AMD EPYC).", "r²SCAN relaxation in our DFT code, 11 runs (95 to 97 atoms): 16 to 137 s each on 16 vCPUs (AMD EPYC).", "r²SCAN single point, with a search for lower electronic states, in our DFT code (96 atoms): 288 s on 16 vCPUs (AMD EPYC).", "PBEsol single point, with a search for lower electronic states, in our DFT code (96 atoms): 159 s on 16 vCPUs (AMD EPYC).", "RPBE single point, with a search for lower electronic states, in our DFT code (96 atoms): 183 s on 16 vCPUs (AMD EPYC).", "r²SCAN vibrations in our DFT code, 7 runs (95 to 97 atoms): 13 to 201 s each on one H200.", "search for forms on a learned potential, 6 runs (95 to 97 atoms): 25 to 190 s each on 16 vCPUs (AMD EPYC, Intel Xeon).", "r²SCAN single points on proposed structures in our DFT code, 6 runs (95 to 97 atoms): 59 to 283 s each on 16 vCPUs (AMD EPYC).", "r²SCAN single point, with a search for lower electronic states, in our DFT code, 8 runs (95 to 97 atoms): 16 to 29 s each on one H200.", "PBEsol single point, with a search for lower electronic states, in our DFT code, 8 runs (95 to 97 atoms): 11 to 21 s each on one H200.", "RPBE single point, with a search for lower electronic states, in our DFT code, 8 runs (95 to 97 atoms): 11 to 19 s each on one H200.", "r²SCAN vibrations, for some of the atoms, in our DFT code, 4 runs (97 atoms): 118 to 135 s each on one H100."]}